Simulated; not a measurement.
{"series": "Pairs of N on a site of O with a defect on a site of Zr in zircon-type ZrSiO4, at the charge -1", "what_changes": "the partner", "about": "These values are gathered from the members' own records, and the series may have further members that aren't given here. A pair of members is compared in the methods that have both. The methods disagree on it if two put it in opposite orders, each by more than any stated margin, and it's otherwise too close to tell if one is within that margin. Signs are counted likewise. A percentage is null where the mean size is within the margin. Agreement between methods doesn't show that they're right.", "quantities": [{"quantity": "the relaxation volume with the Fermi level tied to the valence band's edge, in Å³", "methods_and_checks": ["Plane-wave PAW DFT, from supercells' stresses, with each method on its own lattice. Against measurements, and as a share of their mean size, HSE06 missed the volumes of 12 dopants in Si, Ge, GaAs and diamond by 20% on average, the pressure shifts of 16 levels in Si, Ge, GaAs and InP by 19%, and the traceless dipoles of 6 defects in Si and diamond by 26%, with every clear sign right. Most of those levels' shifts are largely the band's own. No other host was checked, and so no oxide or nitride."], "members": [{"member": "La on a site of Zr", "note": "In the search this pair lay above its separated parts at every Fermi level, so it isn't bound, and would last only while they can't move.", "HSE06": 20.0, "DD-r²SCAN": 19.7, "r²SCAN": 19.6}, {"member": "Y on a site of Zr", "note": "In the search this pair lay above its separated parts at every Fermi level, so it isn't bound, and would last only while they can't move.", "HSE06": 11.2, "DD-r²SCAN": 11.0, "r²SCAN": 11.0}], "agreement": {"margin": 0.7, "all methods": {"on_each_member's_sign": {"agree": 2, "disagree": 0}, "on_each_pair's_order": {"agree": 1, "disagree": 0}}, "DD-r²SCAN against HSE06": {"on_each_member's_sign": {"agree": 2, "disagree": 0}, "on_each_pair's_order": {"agree": 1, "disagree": 0}, "mean_difference": -0.25, "mean_absolute_difference_as_percent_of_the_mean_size": 1.6, "mean_absolute_difference_in_changes_between_members_as_percent_of_their_mean_size": 1.1}, "r²SCAN against HSE06": {"on_each_member's_sign": {"agree": 2, "disagree": 0}, "on_each_pair's_order": {"agree": 1, "disagree": 0}, "mean_difference": -0.3, "mean_absolute_difference_as_percent_of_the_mean_size": 1.9, "mean_absolute_difference_in_changes_between_members_as_percent_of_their_mean_size": 2.3}}}]}